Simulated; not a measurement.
{"reaction": "Mo((CH3)3CN)2(N(CH3)2)2 + HCl → Mo((CH3)3CNH)((CH3)3CN)(N(CH3)2)2Cl", "what": "Addition in the gas: the H–Cl bond of HCl adds across Mo=(CH3)3CN, with Cl going to Mo.", "abbreviations": {"(CH3)3CN": "tert-butylimido, bound by N"}, "about": "One reaction of two uncharged molecules in the gas. The first is a precursor for atomic layer or chemical vapour deposition, a fragment of one or the product of its earlier exchanges, and the other a co-reactant, etchant, by-product or radical that it may meet. Such reactions run where doses overlap, and are only analogues of those on a surface. The reaction was listed by rule, so the same pair may react faster in another way, and its molecules may never have been made. Each is taken as a monomer, though some, such as BH3 and many of Al's, dimerise. Formulas show which atoms are joined, and no multiple bonds.", "method": {"program": "PySCF 2.15.1, in Gaussian basis sets with density fitting. Elements beyond Kr have scalar-relativistic core potentials, and lighter ones no relativity.", "search": "The learned potential OrbMol-v2 searched each molecule's shapes, conformers and spins. It sought the path from random guesses with the bonds half made, and by drawing the free molecules together, and followed each saddle down on both sides. Isomers of one complex are taken to interconvert freely.", "structures": "The lowest few forms of each molecule and the lowest path's saddles were relaxed in ωB97X-D3(BJ), in def2-TZVP with def2-SVP on C and H. So were that path's intermediates, and the reactants' complex and the deepest one where the potential binds them by over 34 kJ/mol, in one whole spin. That functional also gave the harmonic vibrations (by finite differences), the dipoles, the Mayer bond orders and the Hirshfeld charges, whose free atoms are spherical, spin-restricted Hartree–Fock ones.", "energies": "Single points on those structures in def2-TZVPD, with no counterpoise correction. ωB97M-V is the main method, and each molecule has the spin that is lowest in it. Open shells are unrestricted, and so is a singlet saddle, pair's complex or molecule with a partly filled d shell, where ωB97X-D3(BJ) finds that lower. Those states were tested for stability only in that functional, from which the others start. The d⁰ molecules of Cr, Ru and Os were tested too, unless a doubt says otherwise, but are taken as open shells only where all four functionals prefer that by 8 kJ/mol or more, since exact exchange favours it. Other singlet molecules are restricted and untested. r²SCAN has no exact exchange, and usually puts barriers too low. Spin–orbit coupling is left out, but for the levels of free O, OH and halogen atoms, which are from separate first-order PBE0 runs in our DFT code.", "thermal_terms": "Ideal gases at 1 bar, of rigid rotors with unscaled harmonic vibrations, each in one conformer. The entropy of modes under about 100 cm⁻¹ is damped by Grimme's formula. All the methods share these terms.", "rates": "Transition-state theory from the free reactants over each saddle, with Eckart's tunnelling. That is in series with their meeting, as hard spheres 5 Å across, and with the products' parting, by detailed balance with such a meeting (or for a single product, with its falling apart at kT/h). They're forward rates, in the limit of high pressure, with any complex in a steady state. An error of 10 kJ/mol changes one eightfold at 300 °C. The shared entropies' error can be tenfold too, and isn't in the spread."}, "known_errors": ["Against measurements on small molecules, ωB97M-V missed three of our five marks. Its reaction enthalpies are off by 7 kJ/mol on average (8%) in 27 cases with no transition metal, which passed, and by 20 (24%) in 14 with one, which missed. Its 16 rates of abstraction are off threefold on average, which passed. Its 12 other rates are off twentyfold, and their changes between like cases by 106%, which missed. The worst are its only two of transition metals: Ti(NMe2)4 with NH3 is ten million times too slow, for no known reason, and Fe(CO)4 with H2, which changes spin, 20,000 times too fast. Its 20 activation energies are off by 7 kJ/mol (42%), which missed. In that order CCSD(T), which lacks that Ti case, is off by 6%, 16%, elevenfold, eightfold and 21%. Four more cases have no calculated rate. Nearly all the rates are of silanes and germanes, and none is of Mo, W, Ru, Rh or Ir, nor of an exchange between centres, a silylation, an addition to an oxo or a transfer of O.", "In 47 random cases with a rate, most of them small, a separate search from other random starts gave one over ten times higher in 1 (2%), by 300,000 times, and over ten times lower in 2.", "DFT refines only the potential's lowest saddle for a stage, unless that fails. "], "molecules": {"Mo((CH3)3CN)2(N(CH3)2)2": {"spin": "singlet", "charges_e": ["Mo +0.76"], "dipole_D": 0.44, "symmetry_number": 2}, "HCl": {"spin": "singlet", "reacting_bonds": ["H–Cl 1.28 Å, order 0.99"], "dipole_D": 1.26, "symmetry_number": 1}, "Mo((CH3)3CNH)((CH3)3CN)(N(CH3)2)2Cl": {"spin": "singlet", "reacting_bonds": ["Mo–Cl 2.53 Å, order 0.87", "H–N 1.01 Å, order 0.92"], "charges_e": ["Mo +0.79"], "dipole_D": 4.57, "symmetry_number": 1}}, "the_parted_bond_in_the_product": "H–Cl 2.36 Å, order 0.00", "reaction_enthalpy_at_298_K_kJ_mol": {"ωB97M-V": -81.6, "PW6B95-D3(BJ)": -84.6, "PBE0-D3(BJ)": -82.6, "r²SCAN-D4": -88.9, "range": "7.3 kJ/mol, 9% of their mean size", "signs": "agree"}, "of_which_zero_point_kJ_mol": 22.2, "reaction_entropy_at_298_K_J_mol_K": -178.4, "ωB97M-V_reaction_free_energy_at_1_bar_kJ_mol": {"100 °C": -15.6, "200 °C": 1.3, "300 °C": 18.0, "400 °C": 34.5}, "paths": [{"whole_spin": "singlet", "tries": 224, "path": "The lowest found. A lower one may exist.", "stages": [{"saddle_between": "the reactants' complex and the product, by descents on the potential, whose saddle is like this one", "imaginary_mode_cm-1": "865i", "enthalpy_over_the_free_reactants_at_298_K_kJ_mol": {"ωB97M-V": -31.8, "PW6B95-D3(BJ)": -34.7, "PBE0-D3(BJ)": -46.5, "r²SCAN-D4": -51.9, "range": "20.1 kJ/mol, 49% of their mean size", "signs": "agree"}, "of_which_zero_point_kJ_mol": 2.8, "entropy_at_298_K_J_mol_K": -164.1, "parting": ["H–Cl 1.49 Å, order 0.66"], "forming": ["Mo–Cl 3.83 Å, order 0.08", "H–N 1.39 Å, order 0.26"], "charge_on_the_first_reactants_atoms_e": 0.24, "structure_Å": "Mo 0.00 0.00 0.00; C -1.85 3.44 -1.01; H -1.82 4.44 -1.47; H -1.70 3.54 0.08; H -2.84 3.00 -1.19; C -0.75 2.55 -1.61; C -0.95 2.38 -3.12; H -0.17 1.73 -3.54; H -1.93 1.94 -3.34; H -0.89 3.36 -3.63; C 0.63 3.15 -1.33; H 1.43 2.50 -1.72; H 0.71 4.14 -1.80; H 0.79 3.27 -0.25; N -0.86 1.23 -0.99; C 2.10 2.01 2.38; H 1.65 2.88 1.88; H 1.33 1.53 3.00; H 2.92 2.35 3.03; C 2.64 1.01 1.34; C 3.69 1.68 0.44; H 4.55 2.00 1.03; H 4.03 0.97 -0.33; H 3.26 2.56 -0.07; C 3.23 -0.22 2.04; H 3.58 -0.96 1.30; H 4.09 0.07 2.66; H 2.48 -0.70 2.68; N 1.52 0.57 0.52; C -0.73 -2.24 -1.71; H -1.70 -1.79 -1.43; H -0.61 -2.13 -2.80; H -0.78 -3.32 -1.47; N 0.37 -1.62 -0.99; C 1.66 -2.20 -1.31; H 1.68 -3.27 -1.04; H 1.87 -2.12 -2.39; H 2.46 -1.69 -0.76; C -2.35 0.23 1.93; H -2.73 0.87 1.13; H -3.12 -0.51 2.17; H -2.18 0.85 2.83; N -1.12 -0.43 1.51; C -0.61 -1.37 2.50; H 0.28 -1.90 2.10; H -1.37 -2.13 2.74; H -0.32 -0.86 3.44; Cl -3.48 0.18 -1.58; H -2.10 0.67 -1.30"}]}], "rates": {"°C": [100, 200, 300, 400], "log10_rate_constant_cm3_per_molecule_and_s": {"ωB97M-V": [-10.5, -11.3, -11.7, -12.0], "PW6B95-D3(BJ)": [-10.2, -10.9, -11.4, -11.8], "PBE0-D3(BJ)": [-9.5, -9.8, -10.4, -10.9], "r²SCAN-D4": [-9.4, -9.5, -10.0, -10.4], "range": [1.1, 1.8, 1.7, 1.6]}, "ωB97M-V_log10_chance_per_collision": [-1.1, -1.9, -2.4, -2.7], "ωB97M-V_limited_at_300_°C_by": "a saddle", "ωB97M-V_tunnelling_factor_at_the_highest_saddle": [1.0, 1.0, 1.0, 1.0]}, "doubts": ["A single product has to lose its energy in collisions, so at a reactor's low pressure the rate can be far lower, or the product may fall apart in another way.", "Some of these results are doubtful; see the notes after them."], "notes_on_the_results": {"doubts": ["Its highest saddle lies below the free reactants in electronic energy, where transition-state theory overstates the rate. No barrier was sought on the way into the complex before it."]}, "run_times": ["search over shapes, conformers and spins, with the learned potential OrbMol-v2, 2 runs (47 to 49 atoms): 395 to 551 s each on 16 vCPUs (AMD EPYC).", "ωB97X-D3(BJ) relaxations and vibrations, and single points in four functionals, in PySCF, 2 runs (47 to 49 atoms): 9,578 to 18,118 s each on 32 vCPUs (Intel Xeon).", "search over shapes, conformers and spins, with the learned potential OrbMol-v2 (2 atoms): 10 s on 4 vCPUs (AMD EPYC).", "ωB97X-D3(BJ) relaxations and vibrations, and single points in four functionals, in PySCF (2 atoms): 8 s on 4 vCPUs (AMD EPYC).", "search for a reaction's path, with the learned potential OrbMol-v2 (49 atoms): 4,713 s on 16 vCPUs (AMD EPYC).", "ωB97X-D3(BJ) saddle search and vibrations, and single points in four functionals, in PySCF (49 atoms): 15,296 s on 32 vCPUs (AMD EPYC).", "search for a reaction's path, with the learned potential OrbMol-v2 (49 atoms): 2,131 s on 32 vCPUs (Intel Xeon)."]}